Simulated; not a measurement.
{"subject": "Segregation of Al in place of Hf, at charge -1, to the (110) twin boundary of HfO2 (monoclinic)", "series": ["Guests in place of Hf at the (110) twin boundary of HfO2 (monoclinic), in which the guest or its charge changes", "Al in place of Hf, at charge -1, at the grain boundaries of HfO2 (monoclinic), in which the boundary changes"], "method": "Plane-wave PAW r²SCAN, at a cutoff of 540 eV, with no spin–orbit coupling, zero-point energy or entropy. The periodic cell has 324 sites and one guest for every 1.15 nm² of the boundary, 9.5 Å from its images. Its size is fixed, and its second boundary is 16.4 Å away. The learned potential PET-MAD proposed forms at the boundary from 45 starts, and another from 50 more. r²SCAN relaxed 11 of those forms, mostly the likeliest to be lowest, and then 3 distortions of its lowest. The perfect crystal, in a cell of 240 sites, was searched likewise. Throughout, the perfect crystal included, the guest replaces one Hf atom. It may prefer another sort of site, which isn't compared here. A guest beside a vacancy wasn't tried, and a large one may lie lower there. Relaxations ran to 0.015 eV/Å, looser than the program's default, on 2 k-points with a Gaussian smearing of 0.01 eV. Each energy is a single point, with a search for lower electronic states, extrapolated to no smearing. The other cells' meshes are about as dense. The other methods are such single points on r²SCAN's lowest structures, scaled to their own volume of HfO2: HSE06 (510 eV, lengths × 1), DD-PBE0 (510 eV, lengths × 1.001) and PBEsol (510 eV, lengths × 0.9974). DD-PBE0 is the dielectric-dependent hybrid, with 22.0% of exact exchange, from r²SCAN's ε∞ of the crystal. The hybrids' search is the program's lighter one, without its test of stability. The cell's charge is fixed, on a uniform background. No energy or level is corrected for its images, whose effect only partly cancels between sites, and the boundary has no space charge of its own. Levels are one-electron energies, averaged over the k-points and counted from the perfect crystal's valence edge in the same method. Up to four near the gap are listed, if they lie in it or have a fifth of their weight near the guest. Neighbours are an element's atoms up to 1.25 times as far as its nearest. A segregation energy is a form's energy less that of the guest's lowest form in the perfect crystal, so a negative one means that the boundary binds it. For that, the perfect crystal's form was copied to places in the middle of a grain of the same cell and relaxed there, and their mean is the zero. The other methods take one copy, and are corrected by how far that lies from the mean in r²SCAN. Whether the guest would dissolve or precipitate isn't tested.", "known_errors": "In our tests on 5 cases in oxides, twice the area moved the lowest segregation energy by 0.07 eV on average (12% of the mean size, and at most 0.29 eV). Harder searches on other potentials found a form over 0.05 eV lower, in the bulk or at the boundary, in none of 12 random cases.", "lab_check": "Our segregation energies in oxides have no lab check, as we found no usable measurement.", "clean_boundary": {"method": "r²SCAN", "crystal": "monoclinic", "disorientation_deg": 91.54, "energy_J_m2": 0.547, "excess_volume_A": 0.09, "roomiest_hole_radius_A": 2.13, "roomiest_hole_radius_in_the_bulk_A": 2.03, "repeat_in_coincidence_cells": 1, "found_by": "A search of 1,166 trials on interatomic potentials, ranked by the learned PET-MAD, varied the grains' slide, the boundary's number of atoms and its repeat, at the crystal's composition. r²SCAN relaxed the lowest candidates, and this is the lowest of those that ended soundly, or the simplest that ties with it. A candidate whose thin grains transformed to their middles fell lower, so this form is metastable in this cell."}, "gap_of_the_perfect_crystal_eV": {"r²SCAN": 4.59, "HSE06": 5.68, "DD-PBE0": 6.15, "PBEsol": 4.0}, "in_the_perfect_crystal": [{"form": "in place of Hf", "r²SCAN": {"site_without_the_guest": {"neighbours": "7 O at a mean 2.15 Å", "Voronoi_volume_A3": 9.2}, "guest_to_neighbours_A": {"O": [1.85, 1.93, 1.94, 2.08, 2.09, 2.11]}, "guest_Voronoi_volume_A3": 8.1, "largest_move_of_the_host_A": 0.3, "guest_Bader_charge_e": 2.6, "levels": [{"eV": 0.05, "filling": 1.0, "share_on_the_guest": 0.0, "share_within_3.2_A": 0.4}]}}], "in_a_grains_middle": [{"form": "in place of Hf", "r²SCAN": {"site_without_the_guest": {"neighbours": "7 O at a mean 2.15 Å", "Voronoi_volume_A3": 9.2}, "guest_to_neighbours_A": {"O": [1.86, 1.93, 1.95, 2.03, 2.06, 2.13]}, "guest_Voronoi_volume_A3": 8.1, "largest_move_of_the_host_A": 0.36, "guest_Bader_charge_e": 2.6, "levels": [{"eV": 0.14, "filling": 1.0, "share_on_the_guest": 0.0, "share_within_3.2_A": 0.32}], "copies_from_their_mean_eV": [-0.02, -0.02, 0.01, 0.01]}, "HSE06": {"levels": [{"eV": 0.14, "filling": 1.0, "share_on_the_guest": 0.0, "share_within_3.2_A": 0.31}]}}], "at_the_boundary": [{"form": "in place of Hf, on the plane (the roomiest site)", "such_places_per_nm2": 5.22, "r²SCAN": {"site_without_the_guest": {"neighbours": "6 O at a mean 2.10 Å", "Voronoi_volume_A3": 9.6}, "guest_to_neighbours_A": {"O": [1.84, 1.84, 1.87, 1.89, 2.12]}, "guest_Voronoi_volume_A3": 8.5, "largest_move_of_the_host_A": 0.57, "guest_Bader_charge_e": 2.59, "levels": [{"eV": -0.03, "filling": 1.0, "share_on_the_guest": 0.0, "share_within_3.2_A": 0.22}, {"eV": 0.14, "filling": 1.0, "share_on_the_guest": 0.0, "share_within_3.2_A": 0.16}, {"eV": 0.28, "filling": 1.0, "share_on_the_guest": 0.0, "share_within_3.2_A": 0.59}], "segregation_energy_eV": -0.43}, "HSE06": {"levels": [{"eV": -0.04, "filling": 1.0, "share_on_the_guest": 0.0, "share_within_3.2_A": 0.21}, {"eV": 0.14, "filling": 1.0, "share_on_the_guest": 0.0, "share_within_3.2_A": 0.16}, {"eV": 0.27, "filling": 1.0, "share_on_the_guest": 0.0, "share_within_3.2_A": 0.57}]}}, {"form": "in place of Hf, 3.6 Å from the plane", "such_places_per_nm2": 5.22, "r²SCAN": {"site_without_the_guest": {"neighbours": "7 O at a mean 2.15 Å", "Voronoi_volume_A3": 9.2}, "guest_to_neighbours_A": {"O": [1.83, 1.87, 1.87, 1.93, 2.15]}, "guest_Voronoi_volume_A3": 8.4, "largest_move_of_the_host_A": 0.62, "guest_Bader_charge_e": 2.59, "levels": [{"eV": -0.04, "filling": 1.0, "share_on_the_guest": 0.0, "share_within_3.2_A": 0.26}, {"eV": 0.13, "filling": 1.0, "share_on_the_guest": 0.0, "share_within_3.2_A": 0.21}], "segregation_energy_eV": -0.33}}, {"form": "in place of Hf, 3.5 Å from the plane (the tightest site)", "such_places_per_nm2": 5.22, "r²SCAN": {"site_without_the_guest": {"neighbours": "7 O at a mean 2.15 Å", "Voronoi_volume_A3": 9.2}, "guest_off_that_site_A": 0.66, "guest_to_neighbours_A": {"O": [1.77, 1.8, 1.81, 1.83]}, "guest_Voronoi_volume_A3": 8.9, "largest_move_of_the_host_A": 0.47, "guest_Bader_charge_e": 2.58, "levels": [{"eV": 0.11, "filling": 1.0, "share_on_the_guest": 0.0, "share_within_3.2_A": 0.09}], "segregation_energy_eV": -0.16}}, {"form": "in place of Hf, 2.0 Å from the plane", "such_places_per_nm2": 5.22, "r²SCAN": {"site_without_the_guest": {"neighbours": "7 O at a mean 2.15 Å", "Voronoi_volume_A3": 9.3}, "guest_off_that_site_A": 0.54, "guest_to_neighbours_A": {"O": [1.82, 1.88, 1.89, 1.9]}, "guest_Voronoi_volume_A3": 8.7, "largest_move_of_the_host_A": 0.46, "guest_Bader_charge_e": 2.59, "levels": [], "segregation_energy_eV": -0.12}}, {"form": "in place of Hf, 1.8 Å from the plane", "such_places_per_nm2": 5.22, "r²SCAN": {"site_without_the_guest": {"neighbours": "7 O at a mean 2.14 Å", "Voronoi_volume_A3": 9.3}, "guest_to_neighbours_A": {"O": [1.92, 1.94, 1.96, 1.96, 1.97, 2.15]}, "guest_Voronoi_volume_A3": 8.1, "largest_move_of_the_host_A": 0.39, "guest_Bader_charge_e": 2.6, "levels": [{"eV": 0.04, "filling": 1.0, "share_on_the_guest": 0.0, "share_within_3.2_A": 0.21}, {"eV": 0.07, "filling": 1.0, "share_on_the_guest": 0.0, "share_within_3.2_A": 0.31}, {"eV": 0.21, "filling": 1.0, "share_on_the_guest": 0.0, "share_within_3.2_A": 0.5}], "segregation_energy_eV": 0.17}}], "lowest_form": {"segregation_energy_eV": {"r²SCAN": -0.43, "HSE06": -0.44, "DD-PBE0": -0.43, "PBEsol": -0.4}, "agreement": "The methods agree on the sign. In r²SCAN, HSE06, DD-PBE0 and PBEsol the boundary binds the guest. They span 0.04 eV, or 9% of the largest."}, "structure": {"about": "The lowest form at the boundary, relaxed in r²SCAN, in Å, from the guest outwards. The boundary is normal to z.", "cell": [[9.748, 7.231, 0.0], [-6.136, 7.231, 0.0], [0.0, 0.0, 32.705]], "atoms": "Al 0.00 0.00 0.00; O 0.40 1.74 0.47; O 0.84 -1.63 -0.22; O -1.25 0.17 -1.38; O -0.66 -0.36 1.73; O 1.33 0.38 -1.60; O -1.77 -2.08 0.04; O 1.91 0.11 2.27; O -2.33 2.20 0.13; Hf -0.12 0.07 -3.22; Hf 2.45 -1.41 -1.66; Hf -2.30 -1.63 1.98; Hf 0.09 -3.51 0.21; Hf -0.62 3.46 0.23; Hf 2.00 2.16 1.94; Hf -2.77 -1.47 -1.63; Hf 0.24 -0.11 3.60; O 0.86 -1.69 -3.09; O 2.99 2.16 0.13; Hf 2.60 2.01 -1.92; O 3.48 -1.53 0.12; O 0.35 1.90 3.31; Hf -2.71 2.00 -1.88; O -1.07 3.31 -1.74; Hf 2.95 -1.62 2.16; O -3.44 0.10 2.09; O -0.97 -3.43 1.96; O 1.65 -3.25 1.84; O -1.81 -1.19 -3.48; O -3.94 0.33 -1.55; O 1.14 1.80 -3.69; O -0.26 -3.89 -1.76; O 3.99 0.28 -1.58; O -1.53 1.77 -3.67; O -1.21 -1.74 3.85; O 0.85 3.92 1.84; Hf -3.34 2.20 1.91; O 1.54 3.74 -2.00; O 1.46 -1.82 3.94; O 2.38 -3.48 -1.99; O -1.79 3.89 1.87; O -4.37 -1.75 -0.15; Hf -0.06 3.53 -3.47; O 4.54 -0.27 2.01; O -2.30 2.37 3.76; O -2.92 -3.52 -2.05; Hf 0.25 -3.58 3.59; O 3.48 -1.20 -3.52; Hf 0.78 -3.70 -3.47; Hf 5.14 -0.14 0.07; Hf -0.60 3.66 3.57; O -3.62 -3.31 1.88; O -0.18 -0.30 -5.28; O -1.50 -5.09 0.12; O -4.97 1.92 0.48; O 2.99 2.38 3.79; O 0.04 5.40 -0.22; O -0.99 0.31 5.35; Hf -5.45 -0.05 0.09; O 3.51 3.89 1.89; O 3.78 1.82 -3.71; O -4.42 -1.69 -3.07; O 4.21 3.36 -1.74; O 1.64 0.37 5.40; O -3.83 -1.80 3.94; O -4.15 1.79 -3.67; Hf 4.66 3.54 0.24; Hf -1.86 -5.24 -1.91; Hf -2.46 -5.07 1.95; O 5.66 1.83 0.50; O 4.11 -1.81 3.96; Hf -1.87 -1.55 -5.50; O -0.50 -3.28 -5.12; Hf 5.19 0.06 -3.30; O -4.89 1.92 3.37; Hf -2.43 -1.39 5.58; Hf -5.02 -0.10 3.73; Hf 1.64 5.80 -1.68; O 2.67 5.69 0.11; Hf -5.38 0.06 -3.30; Hf 2.51 2.24 -5.37; O 2.48 0.23 -5.83; O 0.03 5.54 -3.09; Hf 2.12 5.60 2.15; O -1.44 -4.92 3.81; O -6.08 -0.23 2.02; Hf -2.78 2.22 -5.36; Hf 2.84 -1.39 5.62; O 2.16 -3.24 -5.17; O -2.82 0.22 -5.82; O -0.68 3.30 5.57; O -3.63 0.38 5.42; Hf -2.38 2.04 5.78; O -1.34 3.93 -5.11; O -0.67 -5.43 -3.72; O 1.31 4.01 -5.17; Hf 3.41 -1.55 -5.53; O 0.65 5.40 3.92; Hf 5.57 -0.10 3.74; O -6.59 0.27 -1.59; Hf -4.51 -3.70 -3.47; Hf 2.91 2.03 5.79; O 6.62 0.33 -1.57; O 0.13 -3.90 5.60; O -3.14 -3.23 -5.16; O 5.69 1.91 3.38; O 4.30 0.32 5.39; O 0.79 1.99 -6.63; Hf 4.72 3.67 3.59; Hf 0.75 -0.02 -7.06; Hf 0.21 0.14 7.11; O 1.16 -1.64 6.90; O -2.49 -3.41 6.04; O 5.12 -0.32 -5.31; O 1.97 3.82 6.07; O 7.13 0.08 2.16; O 2.65 6.02 -3.52; O 3.27 5.43 3.96; O 2.80 -3.41 6.06; O -0.68 -1.74 -7.32; Hf -1.94 -5.00 -5.36; O 3.96 3.95 -5.14; O -5.47 -0.32 -5.31; O 6.44 1.77 -3.69; O -1.50 -1.10 7.40; Hf 0.71 -3.46 -6.89; O 1.97 -1.79 -7.29; O -1.86 2.54 -7.16; Hf -0.14 3.77 -6.89; O -1.16 1.86 7.58; O 1.49 1.81 7.55; Hf -1.54 -5.19 5.81; O 4.60 3.31 5.59; Hf 0.27 3.57 7.34; O -4.14 -1.64 6.88; O -3.32 -1.79 -7.29; O -4.50 1.98 -6.62; O -6.27 0.31 5.39; Hf 1.12 -3.65 7.35; Hf 2.57 5.68 -5.53; O 3.44 2.54 -7.17; Hf 2.02 5.83 5.63; O 3.79 -1.10 7.42; Hf -4.53 -0.02 -7.08; O -1.01 -4.69 -7.17; O -3.80 1.81 7.55; O -0.51 0.41 -8.74; Hf -5.07 0.14 7.15; O 6.95 0.36 5.44; O 4.62 -1.75 -7.33; O 4.14 1.85 7.60; O 0.30 5.58 6.89; Hf -4.58 -3.46 -6.89; Hf 5.51 0.14 7.15; O 2.13 0.46 -8.79; O 0.19 -0.26 9.15; O 1.13 5.44 -7.30; Hf -4.17 -3.64 7.34; O 6.09 1.98 -6.63; Hf -1.95 -1.31 -8.97; O -0.31 -5.38 7.60; Hf 6.06 -0.02 -7.08; O -1.98 -7.01 -5.83; O -3.16 0.46 -8.79; O -0.17 3.36 -8.91; O -0.15 -3.22 9.00; Hf -1.89 2.13 -9.17; O -5.97 -1.74 -7.34; Hf -1.52 -1.49 9.41; Hf 3.34 -1.30 -8.97; O 0.67 -3.86 -8.91; O -2.97 -5.41 7.55; Hf -2.42 2.29 9.24; O -0.99 4.01 9.00; O 2.50 -3.17 9.05; Hf 2.87 2.29 9.24; O 4.78 0.41 -8.74; O -2.80 -3.17 9.05; Hf 3.40 2.13 -9.17; O -2.46 0.29 9.71; O 1.65 4.06 9.05; O -6.79 -1.10 7.43; O 2.84 0.29 9.72; O -1.98 -3.31 -9.46; Hf 3.77 -1.50 9.43; O -5.10 -0.27 9.17; O -5.81 0.42 -8.74; O 1.65 -1.55 -10.28; O 2.47 3.92 -9.46; Hf -1.05 -5.10 -9.17; Hf 0.70 0.23 -10.52; O 3.31 -3.31 -9.46; Hf -1.58 -4.93 9.24; O 5.49 -0.27 9.17; O 4.30 4.02 9.00; O -4.62 -3.87 -8.91; O 1.17 2.05 10.52; O -0.99 -1.04 -10.75; Hf 1.11 0.04 10.94; O -3.64 -1.55 -10.28; Hf 2.51 5.93 -8.98; O -0.69 1.95 -10.95; O 1.95 1.91 -10.92; O -0.32 -1.67 11.20; Hf 0.75 3.67 -10.70; Hf 1.07 -3.40 10.79; Hf 1.60 -3.56 -10.70; O -1.47 2.57 11.02; Hf 2.93 5.73 9.44; Hf 0.22 3.83 10.79; O -4.13 2.05 10.52; Hf -4.59 0.23 -10.53; O 7.43 0.46 -8.80; O 2.32 -1.72 11.18; O -3.34 1.91 -10.92; O 4.31 -1.04 -10.76; O -2.97 -1.72 11.18; Hf -4.18 0.04 10.95; O 0.81 5.68 -10.28; Hf -3.70 -3.56 -10.70; O 3.82 2.58 11.02; O -0.63 -4.66 11.03; O 4.60 1.95 -10.95; O -1.61 -6.94 9.72; Hf -4.23 -3.40 10.79; Hf 6.00 0.23 -10.53; O 0.15 -5.28 -10.95; O -3.29 -5.18 10.53; O 4.97 -1.68 11.21; O -2.50 -5.32 -10.92; O -6.28 -1.04 -10.76; O 1.48 5.51 11.18; O 0.61 -0.09 -12.56; O -0.14 0.46 12.63; O -5.62 -1.68 11.21; Hf 6.41 0.04 10.95; O 0.34 -3.15 -12.38; Hf -1.09 -1.39 -12.75; O 2.49 0.48 12.67; Hf -1.96 2.37 -12.60; O -2.80 0.48 12.67; Hf -1.59 -1.26 12.85; O -2.33 -3.14 -12.42; O -0.50 4.08 -12.38; O 2.97 -3.14 -12.42; O -2.07 0.36 -12.98; Hf 3.34 2.37 -12.60; O 2.13 4.09 -12.42; O 0.16 3.49 12.82; Hf -1.55 2.21 13.02; O 3.22 0.36 -12.98; O 1.00 -3.74 12.82; O -4.69 -0.09 -12.56; Hf 3.70 -1.26 12.86; Hf 4.21 -1.39 -12.76; Hf -1.11 -4.86 -12.60; O 5.16 0.46 12.63; O -4.96 -3.15 -12.38; Hf 3.75 2.21 13.02; O -1.68 -3.27 13.25; O -5.43 0.46 12.63; O 5.90 -0.09 -12.56; Hf -0.71 -5.02 13.03; O -4.30 -3.74 12.82; O -2.52 3.96 13.25; O 2.78 3.96 13.26; Hf -6.38 -1.39 -12.76; O 1.76 2.18 -14.16; Hf 1.05 0.28 14.42; Hf 2.87 5.97 12.86; Hf 1.62 0.10 -14.40; O -1.96 -6.75 12.67; O 0.12 -1.60 -14.47; O 2.11 -1.46 14.36; O -0.92 2.54 -14.34; Hf 1.51 -3.33 -14.18; O -0.57 -1.05 14.60; Hf 0.66 3.90 -14.18; O -3.53 2.18 -14.16; O -3.18 -1.46 14.36; O -2.52 -1.67 -14.50; O 2.77 -1.67 -14.50; Hf -3.67 0.10 -14.40; O -0.34 2.01 14.75; O -7.37 0.36 -12.98; Hf -4.24 0.28 14.42; Hf -3.79 -3.33 -14.18; O 2.32 1.94 14.77; O -0.08 -4.69 -14.34; Hf 1.16 3.70 14.65; O -2.97 1.94 14.77; Hf 2.00 -3.52 14.65; O 4.37 2.54 -14.34; O -2.69 -5.05 -14.16; O 4.73 -1.05 14.60; Hf -3.29 -3.52 14.65; O -5.18 -1.60 -14.47; O 5.41 -1.60 -14.47; O 1.27 5.77 14.36; O 1.93 5.57 -14.50; O 0.50 -5.22 14.75; O 4.95 2.01 14.75; Hf 6.34 0.28 14.42; O -5.86 -1.05 14.60; O -2.13 -5.29 14.77; Hf 6.92 0.10 -14.40; O -2.06 0.45 -15.86; O 3.23 0.45 -15.86; Hf -1.02 -1.24 -16.13; O 0.63 0.15 -16.22; O -1.69 -3.15 16.13; Hf -1.48 2.39 -16.30; O 1.00 -3.42 -16.24; O 0.15 3.81 -16.24; Hf 4.27 -1.24 -16.13; O 3.60 -3.16 16.13; O 2.76 4.08 16.13; O -4.67 0.15 -16.22; Hf 3.81 2.39 -16.30; Hf -0.64 -4.84 -16.29; O -4.30 -3.42 -16.24; O 5.92 0.15 -16.22; O -1.22 -6.78 -15.86; Hf -6.32 -1.24 -16.13"}, "run_times": ["relaxations with the learned potential PET-MAD, which propose the guest's sites, 2 runs (240 to 324 atoms): 507 to 1,631 s each on 16 vCPUs (AMD EPYC).", "r²SCAN relaxation, 9 runs (240 to 324 atoms): 183 to 1,000 s each on 16 vCPUs (AMD EPYC, Intel Xeon, Intel Xeon 6975P-C).", "r²SCAN single point, with a search for lower electronic states, in the DFT code, 2 runs (240 to 324 atoms): 31 to 46 s each on one H200.", "drawing starts for a learned potential, 2 runs (240 to 324 atoms): 3 to 9 s each on 4 vCPUs (Intel Xeon).", "relaxations with a learned potential, and not DFT, 2 runs (240 to 324 atoms): 2 to 14 s each on one shared H100.", "r²SCAN single point, with a search for lower electronic states, in the DFT code, 6 runs (240 to 324 atoms): 26 to 61 s each on one H100.", "r²SCAN relaxation, 14 runs (324 atoms): 318 to 1,666 s each on 32 vCPUs (AMD EPYC, Intel Xeon, Intel Xeon 6975P-C, Intel Xeon Platinum 8259CL, Intel Xeon Platinum 8488C).", "r²SCAN single point, with a search for lower electronic states, in the DFT code, 4 runs (324 atoms): 1,558 to 3,103 s each on 32 vCPUs (Intel Xeon 6975P-C, Intel Xeon Platinum 8488C).", "r²SCAN band edges of the perfect crystal (12 atoms): 5 s on 16 vCPUs (AMD EPYC).", "HSE06 stresses of the perfect crystal, for its lattice, in the DFT code (12 atoms): 42 s on 16 vCPUs (AMD EPYC).", "HSE06 single point, with a search for lower electronic states, in the DFT code, 2 runs (324 atoms): 154 to 156 s each on one H100.", "HSE06 single point, with a search for lower electronic states, in the DFT code (324 atoms): 140 s on one H200.", "HSE06 band edges of the perfect crystal (12 atoms): 14 s on 16 vCPUs (AMD EPYC).", "r²SCAN electronic permittivity of the perfect crystal (12 atoms): 29 s on 16 vCPUs (AMD EPYC).", "DD-PBE0 stresses of the perfect crystal, for its lattice, in the DFT code (12 atoms): 34 s on 16 vCPUs (AMD EPYC).", "DD-PBE0 single point, with a search for lower electronic states, in the DFT code, 2 runs (324 atoms): 186 to 187 s each on one H100.", "DD-PBE0 single point, with a search for lower electronic states, in the DFT code (324 atoms): 170 s on one H200.", "DD-PBE0 band edges of the perfect crystal (12 atoms): 16 s on 16 vCPUs (AMD EPYC).", "PBEsol stresses of the perfect crystal, for its lattice, in the DFT code (12 atoms): 10 s on 16 vCPUs (AMD EPYC).", "PBEsol single point, with a search for lower electronic states, in the DFT code, 2 runs (324 atoms): 26 to 37 s each on one H100.", "PBEsol single point, with a search for lower electronic states, in the DFT code (324 atoms): 27 s on one H200.", "PBEsol band edges of the perfect crystal (12 atoms): 4 s on 16 vCPUs (AMD EPYC).", "r²SCAN relaxation, 16 runs (324 atoms): 25 to 43 s each on one H100."]}